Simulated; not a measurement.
{"reaction": "Al(CH3)2Cl + SiH(CH3)3 → AlH(CH3)2 + SiCl(CH3)3", "what": "Exchange of ligands in the gas: Cl on Al changes places with H on the Si of SiH(CH3)3.", "about": "One reaction of two uncharged molecules in the gas. The first is a precursor for atomic layer or chemical vapour deposition, a fragment of one or the product of its earlier exchanges, and the other a co-reactant, etchant, by-product or radical that it may meet. Such reactions run where doses overlap, and are only analogues of those on a surface. The reaction was listed by rule, so the same pair may react faster in another way, and its molecules may never have been made. Each is taken as a monomer, though some, such as BH3 and many of Al's, dimerise. Formulas show which atoms are joined, and no multiple bonds.", "method": {"program": "PySCF 2.15.1, in Gaussian basis sets with density fitting. Elements beyond Kr have scalar-relativistic core potentials, and lighter ones no relativity.", "search": "The learned potential OrbMol-v2 searched each molecule's shapes, conformers and spins. It sought the path from random guesses with the bonds half made, and by drawing the free molecules together, and followed each saddle down on both sides. Isomers of one complex are taken to interconvert freely.", "structures": "The lowest few forms of each molecule and the lowest path's saddles were relaxed in ωB97X-D3(BJ), in def2-TZVP with def2-SVP on C and H. So were that path's intermediates, and the reactants' complex and the deepest one where the potential binds them by over 34 kJ/mol, in one whole spin. That functional also gave the harmonic vibrations (by finite differences), the dipoles, the Mayer bond orders and the Hirshfeld charges, whose free atoms are spherical, spin-restricted Hartree–Fock ones.", "energies": "Single points on those structures in def2-TZVPD, with no counterpoise correction. ωB97M-V is the main method, and each molecule has the spin that is lowest in it. Open shells are unrestricted, and so is a singlet saddle, pair's complex or molecule with a partly filled d shell, where ωB97X-D3(BJ) finds that lower. Those states were tested for stability only in that functional, from which the others start. The d⁰ molecules of Cr, Ru and Os were tested too, unless a doubt says otherwise, but are taken as open shells only where all four functionals prefer that by 8 kJ/mol or more, since exact exchange favours it. Other singlet molecules are restricted and untested. r²SCAN has no exact exchange, and usually puts barriers too low. Spin–orbit coupling is left out, but for the levels of free O, OH and halogen atoms, which are from separate first-order PBE0 runs in our DFT code.", "CCSD(T)": "On restricted Hartree–Fock orbitals with a frozen core, in def2-TZVPP, plus MP2's change on going to def2-QZVPP. It isn't extrapolated to a complete basis. Transition metals' outer s and p shells, and the d shells of Ga to Br and In to I, are correlated in these valence bases with no counterpoise correction, which overbinds their saddles and complexes (by up to 26 kJ/mol, or 39%, in a few tests in MP2).", "thermal_terms": "Ideal gases at 1 bar, of rigid rotors with unscaled harmonic vibrations, each in one conformer. The entropy of modes under about 100 cm⁻¹ is damped by Grimme's formula. All the methods share these terms.", "rates": "Transition-state theory from the free reactants over each saddle, with Eckart's tunnelling. That is in series with their meeting, as hard spheres 5 Å across, and with the products' parting, by detailed balance with such a meeting (or for a single product, with its falling apart at kT/h). They're forward rates, in the limit of high pressure, with any complex in a steady state. An error of 10 kJ/mol changes one eightfold at 300 °C. The shared entropies' error can be tenfold too, and isn't in the spread."}, "known_errors": ["Against measurements on small molecules, ωB97M-V missed three of our five marks. Its reaction enthalpies are off by 7 kJ/mol on average (8%) in 27 cases with no transition metal, which passed, and by 20 (24%) in 14 with one, which missed. Its 16 rates of abstraction are off threefold on average, which passed. Its 12 other rates are off twentyfold, and their changes between like cases by 106%, which missed. The worst are its only two of transition metals: Ti(NMe2)4 with NH3 is ten million times too slow, for no known reason, and Fe(CO)4 with H2, which changes spin, 20,000 times too fast. Its 20 activation energies are off by 7 kJ/mol (42%), which missed. In that order CCSD(T), which lacks that Ti case, is off by 6%, 16%, elevenfold, eightfold and 21%. Four more cases have no calculated rate. Nearly all the rates are of silanes and germanes, and none is of Mo, W, Ru, Rh or Ir, nor of an exchange between centres, a silylation, an addition to an oxo or a transfer of O.", "In 47 random cases with a rate, most of them small, a separate search from other random starts gave one over ten times higher in 1 (2%), by 300,000 times, and over ten times lower in 2.", "DFT refines only the potential's lowest saddle for a stage, unless that fails. "], "molecules": {"Al(CH3)2Cl": {"spin": "singlet", "reacting_bonds": ["Al–Cl 2.11 Å, order 1.14"], "charges_e": ["Al +0.58"], "dipole_D": 2.18, "symmetry_number": 2}, "SiH(CH3)3": {"spin": "singlet", "reacting_bonds": ["Si–H 1.49 Å, order 0.94"], "charges_e": ["Si +0.36"], "dipole_D": 0.64, "symmetry_number": 3}, "AlH(CH3)2": {"spin": "singlet", "reacting_bonds": ["Al–H 1.59 Å, order 0.94"], "charges_e": ["Al +0.55"], "dipole_D": 0.75, "symmetry_number": 2}, "SiCl(CH3)3": {"spin": "singlet", "reacting_bonds": ["Si–Cl 2.08 Å, order 1.09"], "charges_e": ["Si +0.39"], "dipole_D": 2.32, "symmetry_number": 3}}, "reaction_enthalpy_at_298_K_kJ_mol": {"ωB97M-V": 56.5, "PW6B95-D3(BJ)": 58.9, "PBE0-D3(BJ)": 57.5, "r²SCAN-D4": 60.0, "CCSD(T)": 60.3, "range": "3.8 kJ/mol, 6% of their mean size", "signs": "agree"}, "of_which_zero_point_kJ_mol": -4.9, "reaction_entropy_at_298_K_J_mol_K": -1.1, "ωB97M-V_reaction_free_energy_at_1_bar_kJ_mol": {"100 °C": 56.9, "200 °C": 56.9, "300 °C": 56.7, "400 °C": 56.5}, "paths": [{"whole_spin": "singlet", "tries": 128, "path": "The lowest found. A lower one may exist.", "stages": [{"saddle_between": "the reactants' complex and the products' complex, by descents on the potential, whose saddle is like this one", "imaginary_mode_cm-1": "163i", "enthalpy_over_the_free_reactants_at_298_K_kJ_mol": {"ωB97M-V": 64.8, "PW6B95-D3(BJ)": 58.6, "PBE0-D3(BJ)": 55.0, "r²SCAN-D4": 57.4, "CCSD(T)": 69.7, "range": "14.7 kJ/mol, 24% of their mean size", "signs": "agree"}, "of_which_zero_point_kJ_mol": 4.7, "entropy_at_298_K_J_mol_K": -183.2, "parting": ["Al–Cl 2.26 Å, order 0.66", "Si–H 1.75 Å, order 0.43"], "forming": ["Al–H 1.66 Å, order 0.48", "Si–Cl 2.44 Å, order 0.53"], "other_bonds_between_the_two": ["Al–Si 2.97 Å, order 0.16"], "charge_on_the_first_reactants_atoms_e": -0.05, "structure_Å": "Al 0.00 0.00 0.00; C 1.51 1.20 0.32; H 2.14 0.85 1.16; H 2.15 1.29 -0.56; H 1.16 2.21 0.58; C -1.33 0.20 -1.42; H -1.89 1.14 -1.30; H -2.06 -0.63 -1.42; H -0.86 0.23 -2.42; Cl -1.02 -0.50 1.95; C -0.75 -3.66 0.07; H -0.11 -3.74 -0.82; H -1.70 -3.19 -0.24; H -0.98 -4.67 0.45; Si 0.05 -2.62 1.40; H 0.51 -1.58 0.08; C -0.72 -3.24 3.00; H -1.82 -3.18 2.98; H -0.43 -4.30 3.13; H -0.37 -2.68 3.88; C 1.89 -2.74 1.71; H 2.46 -2.85 0.77; H 2.13 -3.58 2.37; H 2.24 -1.82 2.20"}], "lowest_complexes_found": [{"what": "the reactants' complex", "enthalpy_over_the_free_reactants_at_298_K_kJ_mol": {"ωB97M-V": -37.9, "PW6B95-D3(BJ)": -41.7, "PBE0-D3(BJ)": -42.8, "r²SCAN-D4": -40.9, "range": "4.9 kJ/mol, 12% of their mean size", "signs": "agree"}, "entropy_at_298_K_J_mol_K": -153.4, "parting": ["Al–Cl 2.14 Å, order 1.02", "Si–H 1.52 Å, order 0.70"], "forming": ["Al–H 1.89 Å, order 0.22", "Si–Cl 3.62 Å, order 0.03"], "other_bonds_between_the_two": ["Al–Si 3.18 Å, order 0.12"], "charge_on_the_first_reactants_atoms_e": -0.17}]}], "rates": {"°C": [100, 200, 300, 400], "log10_rate_constant_cm3_per_molecule_and_s": {"ωB97M-V": [-25.1, -23.0, -21.7, -20.7], "PW6B95-D3(BJ)": [-24.2, -22.4, -21.1, -20.2], "PBE0-D3(BJ)": [-23.8, -22.0, -20.8, -19.9], "r²SCAN-D4": [-24.1, -22.3, -21.0, -20.1], "CCSD(T)": [-25.8, -23.6, -22.1, -21.1], "range": [2.0, 1.6, 1.3, 1.2]}, "ωB97M-V_log10_chance_per_collision": [-15.6, -13.6, -12.3, -11.3], "ωB97M-V_limited_at_300_°C_by": "a saddle", "ωB97M-V_tunnelling_factor_at_the_highest_saddle": [1.0, 1.0, 1.0, 1.0]}, "run_times": ["search over shapes, conformers and spins, with the learned potential OrbMol-v2, 4 runs (10 to 14 atoms): 15 to 29 s each on 4 vCPUs (AMD EPYC, Intel Xeon).", "ωB97X-D3(BJ) relaxations and vibrations, and single points in four functionals, in PySCF, 3 runs (10 to 14 atoms): 106 to 213 s each on 4 vCPUs (AMD EPYC).", "ωB97X-D3(BJ) relaxations and vibrations, and single points in four functionals, in PySCF (14 atoms): 279 s on 8 vCPUs (Intel Xeon).", "search for a reaction's path, with the learned potential OrbMol-v2, 2 runs (24 atoms): 746 to 928 s each on 16 vCPUs (AMD EPYC).", "ωB97X-D3(BJ) saddle search and vibrations, and single points in four functionals, in PySCF (24 atoms): 1,725 s on 8 vCPUs (Intel Xeon).", "ωB97X-D3(BJ) relaxation of a complex, its vibrations, and single points in four functionals, in PySCF (24 atoms): 2,352 s on 8 vCPUs (AMD EPYC).", "CCSD(T) in a triple-zeta basis, and MP2 in that and a quadruple-zeta one, in PySCF (24 atoms): 4,770 s on 32 vCPUs (AMD EPYC).", "CCSD(T) in a triple-zeta basis, and MP2 in that and a quadruple-zeta one, in PySCF, 2 runs (10 to 14 atoms): 167 to 525 s each on 8 vCPUs (AMD EPYC, Intel Xeon).", "CCSD(T) in a triple-zeta basis, and MP2 in that and a quadruple-zeta one, in PySCF (10 atoms): 158 s on 4 vCPUs (AMD EPYC).", "CCSD(T) in a triple-zeta basis, and MP2 in that and a quadruple-zeta one, in PySCF (14 atoms): 504 s on 16 vCPUs (AMD EPYC)."]}